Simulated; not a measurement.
{"property": "how strain changes a point defect's energies", "host": "zinc-blende AlAs", "formula": "AlAs", "defect": "As on a site of Al", "symbol": "As_Al", "method": "Plane-wave PAW DFT, in a supercell of 256 sites with one k-point away from Γ, Gaussian smearing of 0.01 eV and no symmetry, at 0 K and without vibrations, dispersion or spin–orbit coupling. Each charge starts from its own lowest site, structure and spin, which a search of many sites, rebonded shapes and random moves had found in r²SCAN and HSE06, without strain. Other low shapes or spins were tried again here, and any that came lower was taken. HSE06 relaxed the atoms to 0.005 eV/Å without strain, and to 0.01 at each strain of the series. DD-r²SCAN and r²SCAN each moved the atoms again, without strain. Each method has its own lattice and elastic constants, and its cutoff's middle is 390 eV in HSE06, 450 eV in DD-r²SCAN and 450 eV in r²SCAN. DD-r²SCAN is a dielectric-dependent global hybrid on r²SCAN, whose 12.1% of exact exchange is the inverse of r²SCAN's optical permittivity. G₀W₀ gives only the slope of the host's gap, on r²SCAN's orbitals and lattice and among 6×6×6 k-points. Each relaxed cell was searched for lower electronic states, with an open shell's net spin held. A strained one starts from the unstrained structure and magnetic order, so another form may come lower under strain. Dipoles come from the stress less the perfect supercell's, averaged over the defect's own symmetry. Charged formation energies have Kumagai and Oba's correction, with r²SCAN's static permittivity and its slope in the strain. Their dipoles take the band edge's own slope, in place of the program's estimated offset.", "known_error": "Against measurements, and as a share of their mean size, HSE06 missed the volumes of 12 dopants in Si, Ge, GaAs and diamond by 20% on average, the pressure shifts of 16 levels in Si, Ge, GaAs and InP by 19%, and the traceless dipoles of 6 defects in Si and diamond by 26%, with every clear sign right. Most of those levels' shifts are largely the band's own. No other host was checked, and so no oxide or nitride.", "definitions": "Strain and stress are positive in tension. The conventional cell's a lies along x and its b in the plane of x and y, and tensors are listed as xx, yy, zz, yz, xz and xy. The elastic dipole is minus the formation energy's slope in the strain, with the atoms' chemical potentials fixed. The relaxation volume is that energy's slope in the pressure, where 1 Å³ is 6.24 meV/GPa. It's the crystal's change of volume at a fixed number of sites. An atom's listed neighbours are only its nearest, and may leave out bonds that are over about a tenth longer. A charged defect's values depend on where its electrons go, and have the Fermi level tied to the valence band's top unless they name the conduction band. Where a strain splits either edge, dipoles and slopes take its mean, while the series takes the highest valence state and the lowest conduction one. Under biaxial strain the crystal is a film on the named plane with a free face, and under uniaxial stress a bar along the named direction with free sides, both by linear elasticity.", "notes": [], "host_crystal": {"space_group": "F-43m", "a_b_c_Å": {"HSE06": [5.683, 5.683, 5.683], "DD-r²SCAN": [5.668, 5.668, 5.668], "r²SCAN": [5.679, 5.679, 5.679]}, "volume_per_atom_Å3": {"HSE06": 22.94, "DD-r²SCAN": 22.76, "r²SCAN": 22.89}, "bulk_modulus_GPa": {"HSE06": 76, "DD-r²SCAN": 78, "r²SCAN": 76}, "elastic_constants_in_HSE06_GPa": {"C11": 116, "C12": 55, "C44": 57}, "band_gap_eV": {"HSE06": 2.09, "DD-r²SCAN": 2.34, "r²SCAN": 1.81}, "gap_under_pressure_meV_per_GPa": {"HSE06": -21.4, "DD-r²SCAN": -18.2, "r²SCAN": -19.6, "G₀W₀": -13.2}, "dipole_to_add_per_unit_charge_for_the_conduction_band_in_HSE06_eV": [-1.6, -1.6, -1.6, 0.0, 0.0, 0.0]}, "states": [{"charge": 2, "net_spin_μB": 0, "structure_in_HSE06": {"point_group_within_0.04_Å": "-43m", "in_words": "One As has 4 As at 2.48 Å, and lies on a site of Al, which in the perfect crystal has 4 neighbours at a mean 2.46 Å.", "nearest_atoms_Å": ["As 0.00 0.00 0.00", "As 1.43 -1.43 1.43", "As -1.43 1.43 1.43", "As -1.43 -1.43 -1.43", "As 1.43 1.43 -1.43"]}, "Bader_charges_and_volumes_in_HSE06": "As +0.05 e and 23.0 Å³; the perfect host's Al +2.07 e and 7.4 Å³; the perfect host's As -2.07 e and 38.5 Å³", "elastic_dipole_eV": {"HSE06": [1.2, 1.2, 1.2, 0.0, 0.0, 0.0], "DD-r²SCAN": [1.1, 1.1, 1.1, 0.0, 0.0, 0.0], "r²SCAN": [1.4, 1.4, 1.4, 0.0, 0.0, 0.0]}, "relaxation_volume_Å3": {"HSE06": 2.5, "DD-r²SCAN": 2.2, "r²SCAN": 3.1}, "relaxation_volume_with_the_Fermi_level_at_the_conduction_band_Å3": {"HSE06": -4.4, "DD-r²SCAN": -3.6, "r²SCAN": -3.2}, "slopes_of_the_formation_energy": {"meV_per_%_of_biaxial_strain": {"(0 0 1)": {"HSE06": -12, "DD-r²SCAN": -11, "r²SCAN": -15}}, "meV_per_%_of_strain_under_uniaxial_stress": {"[1 1 0]": {"HSE06": -6, "DD-r²SCAN": -6, "r²SCAN": -7}}}}, {"charge": 1, "net_spin_μB": 1, "structure_in_HSE06": {"point_group_within_0.04_Å": "-43m", "in_words": "One As has 4 As at 2.54 to 2.55 Å, and lies on a site of Al, which in the perfect crystal has 4 neighbours at a mean 2.46 Å. The largest moments, in μB, are 0.14 on As, 0.14 on As, 0.14 on As and 0.14 on As.", "nearest_atoms_Å": ["As 0.00 0.00 0.00", "As -1.47 -1.47 -1.47", "As 1.47 1.47 -1.47", "As 1.47 -1.47 1.47", "As -1.47 1.47 1.47"]}, "Bader_charges_and_volumes_in_HSE06": "As +0.17 e and 23.4 Å³", "elastic_dipole_eV": {"HSE06": [2.5, 2.5, 2.5, 0.0, 0.0, 0.0], "DD-r²SCAN": [2.6, 2.6, 2.6, 0.0, 0.0, 0.0], "r²SCAN": [2.8, 2.8, 2.8, 0.0, 0.0, 0.0]}, "relaxation_volume_Å3": {"HSE06": 5.4, "DD-r²SCAN": 5.4, "r²SCAN": 5.9}, "relaxation_volume_with_the_Fermi_level_at_the_conduction_band_Å3": {"HSE06": 1.9, "DD-r²SCAN": 2.5, "r²SCAN": 2.7}, "slopes_of_the_formation_energy": {"meV_per_%_of_biaxial_strain": {"(0 0 1)": {"HSE06": -27, "DD-r²SCAN": -28, "r²SCAN": -29}}, "meV_per_%_of_strain_under_uniaxial_stress": {"[1 1 0]": {"HSE06": -13, "DD-r²SCAN": -14, "r²SCAN": -14}}}}, {"charge": 0, "net_spin_μB": 0, "structure_in_HSE06": {"point_group_within_0.04_Å": "-43m", "in_words": "One As has 4 As at 2.60 Å, and lies on a site of Al, which in the perfect crystal has 4 neighbours at a mean 2.46 Å.", "nearest_atoms_Å": ["As 0.00 0.00 0.00", "As -1.50 -1.50 -1.50", "As 1.50 1.50 -1.50", "As 1.50 -1.50 1.50", "As -1.50 1.50 1.50"]}, "Bader_charges_and_volumes_in_HSE06": "As +0.28 e and 23.4 Å³", "elastic_dipole_eV": {"HSE06": [4.1, 4.1, 4.1, 0.0, 0.0, 0.0], "DD-r²SCAN": [4.3, 4.3, 4.3, 0.0, 0.0, 0.0], "r²SCAN": [4.3, 4.3, 4.3, 0.0, 0.0, 0.0]}, "relaxation_volume_Å3": {"HSE06": 8.8, "DD-r²SCAN": 8.9, "r²SCAN": 9.1}, "slopes_of_the_formation_energy": {"meV_per_%_of_biaxial_strain": {"(0 0 1)": {"HSE06": -43, "DD-r²SCAN": -46, "r²SCAN": -45}}, "meV_per_%_of_strain_under_uniaxial_stress": {"[1 1 0]": {"HSE06": -21, "DD-r²SCAN": -22, "r²SCAN": -22}}}}], "levels": [{"transition": "(+2/+1)", "above_the_valence_band_eV": {"HSE06": 0.68, "DD-r²SCAN": 0.72, "r²SCAN": 0.38}, "growth_of_its_distance_from_the_valence_band_meV_per_GPa": {"HSE06": 18, "DD-r²SCAN": 20, "r²SCAN": 18}, "growth_of_its_distance_from_the_conduction_band_meV_per_GPa": {"HSE06": -40, "DD-r²SCAN": -38, "r²SCAN": -37}}, {"transition": "(+1/0)", "above_the_valence_band_eV": {"HSE06": 1.11, "DD-r²SCAN": 1.21, "r²SCAN": 0.85}, "growth_of_its_distance_from_the_valence_band_meV_per_GPa": {"HSE06": 21, "DD-r²SCAN": 22, "r²SCAN": 20}, "growth_of_its_distance_from_the_conduction_band_meV_per_GPa": {"HSE06": -43, "DD-r²SCAN": -40, "r²SCAN": -40}}], "agreement_of_the_methods": "Each of the defect's volumes and slopes has 3 methods. Of the 14 that aren't close to zero, they agree on every sign, and their range is a median 9% of the largest size. They agree on the order of the charges' volumes.", "series_in_HSE06": {"hydrostatic_pressure": {"volume_change_%": [-1.5, 0.0, 1.5], "pressure_GPa": [1.17, 0.0, -1.1], "band_gap_eV": [2.066, 2.091, 2.114], "charge_+2": {"change_in_formation_energy_meV": [18, 0, -16], "the_same_at_the_conduction_band_meV": [-32, 0, 30], "mean_distance_from_As_to_its_4_nearest_As_Å": [2.463, 2.476, 2.488]}, "charge_+1": {"change_in_formation_energy_meV": [39, 0, -37], "the_same_at_the_conduction_band_meV": [14, 0, -14], "mean_distance_from_As_to_its_4_nearest_As_Å": [2.532, 2.545, 2.558]}, "charge_0": {"change_in_formation_energy_meV": [62, 0, -62], "mean_distance_from_As_to_its_4_nearest_As_Å": [2.587, 2.601, 2.614]}, "(+2/+1)_above_the_valence_band_eV": [0.697, 0.676, 0.655], "(+1/0)_above_the_valence_band_eV": [1.134, 1.11, 1.086]}, "biaxial_strain_on_(0 0 1)": {"strain_%": [-2.0, -1.0, 0.0, 1.0, 2.0], "stress_GPa": [-2.53, -1.23, 0.0, 1.15, 2.24], "volume_change_per_unit_strain": 1.05, "band_gap_eV": [1.918, 2.006, 2.091, 1.98, 1.877], "rise_of_the_valence_top_beyond_its_mean_slope_meV": [76, 36, 0, 65, 129], "what_spin–orbit_coupling_would_add_to_that_rise_meV": [1, 0, 0, -27, -43], "charge_+2": {"change_in_formation_energy_meV": [170, 82, 0, 116, 225], "the_same_at_the_conduction_band_meV": [-176, -88, 0, -106, -203], "mean_distance_from_As_to_its_4_nearest_As_Å": [2.459, 2.468, 2.476, 2.484, 2.492]}, "charge_+1": {"change_in_formation_energy_meV": [119, 60, 0, 36, 66], "the_same_at_the_conduction_band_meV": [-54, -25, 0, -75, -148], "mean_distance_from_As_to_its_4_nearest_As_Å": [2.527, 2.536, 2.545, 2.554, 2.563]}, "charge_0": {"change_in_formation_energy_meV": [70, 40, 0, -47, -101], "mean_distance_from_As_to_its_4_nearest_As_Å": [2.582, 2.592, 2.601, 2.61, 2.619]}, "(+2/+1)_above_the_valence_band_eV": [0.625, 0.654, 0.676, 0.596, 0.517], "(+1/0)_above_the_valence_band_eV": [1.061, 1.09, 1.11, 1.027, 0.943]}, "uniaxial_stress_along_[1 1 0]": {"strain_%": [-1.0, 0.0, 1.0], "stress_GPa": [-1.19, 0.0, 1.14], "volume_change_per_unit_strain": 0.51, "band_gap_eV": [2.005, 2.091, 2.03], "rise_of_the_valence_top_beyond_its_mean_slope_meV": [62, 0, 31], "what_spin–orbit_coupling_would_add_to_that_rise_meV": [-25, 0, -3], "charge_+2": {"change_in_formation_energy_meV": [129, 0, 56], "the_same_at_the_conduction_band_meV": [-43, 0, -66], "mean_distance_from_As_to_its_4_nearest_As_Å": [2.472, 2.476, 2.48]}, "charge_+1": {"change_in_formation_energy_meV": [71, 0, 14], "the_same_at_the_conduction_band_meV": [-15, 0, -47], "mean_distance_from_As_to_its_4_nearest_As_Å": [2.541, 2.545, 2.55]}, "charge_0": {"change_in_formation_energy_meV": [15, 0, -28], "mean_distance_from_As_to_its_4_nearest_As_Å": [2.596, 2.601, 2.605]}, "(+2/+1)_above_the_valence_band_eV": [0.619, 0.676, 0.635], "(+1/0)_above_the_valence_band_eV": [1.054, 1.11, 1.068]}}, "run_times": ["HSE06 relaxation and search for lower states of the perfect supercell, in the DFT code (256 atoms): 62 s on one H200.", "HSE06 relaxation and search for lower states, in the DFT code, 3 runs (256 atoms): 66 to 96 s each on one H200.", "HSE06 relaxations and searches for lower states under strain of the perfect supercell, in the DFT code, 2 runs (256 atoms): 112 to 215 s each on one H200.", "HSE06 relaxations and searches for lower states under strain of the perfect supercell, in the DFT code (256 atoms): 128 s on one H100.", "HSE06 relaxations and searches for lower states under strain, in the DFT code, 3 runs (256 atoms): 419 to 507 s each on one H200.", "r²SCAN relaxation and search for lower states of the perfect supercell, in the DFT code (256 atoms): 180 s on 32 vCPUs (AMD EPYC).", "r²SCAN relaxation, in the DFT code, 2 runs (256 atoms): 209 to 293 s each on 16 vCPUs (AMD EPYC).", "DD-r²SCAN relaxation and search for lower states of the perfect supercell, in the DFT code (256 atoms): 93 s on one H100.", "DD-r²SCAN relaxation and search for lower states, in the DFT code, 3 runs (256 atoms): 90 to 107 s each on one H200.", "r²SCAN relaxation and search for lower states, in the DFT code, 3 runs (256 atoms): 258 to 688 s each on 32 vCPUs (AMD EPYC)."]}